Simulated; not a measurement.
{"property": "how strain changes a point defect's energies", "host": "β-Si3N4", "formula": "Si3N4", "defect": "C on a site of Si paired with a vacancy of N", "symbol": "C_Si–v_N", "method": "Plane-wave PAW DFT, in a supercell of 168 sites with one k-point away from Γ, Gaussian smearing of 0.01 eV and no symmetry, at 0 K and without vibrations, dispersion or spin–orbit coupling. Each charge starts from its own lowest site, structure and spin, which a search of many sites, rebonded shapes and random moves had found in r²SCAN and HSE06, without strain and with an older build. HSE06 relaxed the atoms to 0.005 eV/Å without strain, and to 0.01 at each strain of the series. DD-r²SCAN and r²SCAN each moved the atoms again, without strain. Each method has its own lattice and elastic constants, and its cutoff's middle is 510 eV in HSE06, 570 eV in DD-r²SCAN and 570 eV in r²SCAN. DD-r²SCAN is a dielectric-dependent global hybrid on r²SCAN, whose 24.8% of exact exchange is the inverse of r²SCAN's optical permittivity. Each relaxed cell was searched for lower electronic states, with an open shell's net spin held. A strained one starts from the unstrained structure and magnetic order, so another form may come lower under strain. Dipoles come from the stress less the perfect supercell's, averaged over the defect's own symmetry. Charged formation energies have Kumagai and Oba's correction, with r²SCAN's static permittivity and its slope in the strain. Their dipoles take the band edge's own slope, in place of the program's estimated offset.", "known_error": "Against measurements, and as a share of their mean size, HSE06 missed the volumes of 12 dopants in Si, Ge, GaAs and diamond by 20% on average, the pressure shifts of 16 levels in Si, Ge, GaAs and InP by 19%, and the traceless dipoles of 6 defects in Si and diamond by 26%, with every clear sign right. Most of those levels' shifts are largely the band's own. No other host was checked, and so no oxide or nitride.", "definitions": "Strain and stress are positive in tension. The conventional cell's a lies along x and its b in the plane of x and y, and tensors are listed as xx, yy, zz, yz, xz and xy. The elastic dipole is minus the formation energy's slope in the strain, with the atoms' chemical potentials fixed. The relaxation volume is that energy's slope in the pressure, where 1 Å³ is 6.24 meV/GPa. It's the crystal's change of volume at a fixed number of sites. An atom's listed neighbours are only its nearest, and may leave out bonds that are over about a tenth longer. So these volumes and the series leave out the new site that a vacancy's atom may take elsewhere, which its formation volume and enthalpy would include. A charged defect's values depend on where its electrons go, and have the Fermi level tied to the valence band's top unless they name the conduction band. Where a strain splits either edge, dipoles and slopes take its mean, while the series takes the highest valence state and the lowest conduction one. Under biaxial strain the crystal is a film on the named plane with a free face, and under uniaxial stress a bar along the named direction with free sides, both by linear elasticity. Slopes are for the printed orientation under each equivalent plane or direction. The series takes at each sign the one that lowers the energy most, as if the defect could turn. Each charge is oriented and turned by itself, so the difference of two charges' printed slopes needn't be a level's. The values hold only for the printed form and its copies under the host's symmetry. Any form on an unlike site or along an unlike bond wasn't strained, though it can lie close in energy and have slopes of the other sign.", "notes": ["By the search it can also take the charge -3, -2 and -1, at which it wasn't strained.", "All the methods share a supercell and k-point that needn't have the host's symmetry. Where an unpaired electron has nearly equal orbitals to choose from, that can pick one or turn the dipole."], "host_crystal": {"space_group": "P6_3/m", "a_b_c_Å": {"HSE06": [7.598, 7.598, 2.903], "DD-r²SCAN": [7.566, 7.566, 2.892], "r²SCAN": [7.605, 7.605, 2.906]}, "volume_per_atom_Å3": {"HSE06": 10.36, "DD-r²SCAN": 10.24, "r²SCAN": 10.4}, "bulk_modulus_GPa": {"HSE06": 257, "DD-r²SCAN": 269, "r²SCAN": 254}, "elastic_constants_in_HSE06_GPa": {"C11": 439, "C12": 199, "C13": 116, "C33": 571, "C44": 109, "C66": 120}, "band_gap_eV": {"HSE06": 5.78, "DD-r²SCAN": 7.01, "r²SCAN": 4.99}, "gap_under_pressure_meV_per_GPa": {"HSE06": 13.8, "DD-r²SCAN": 14.1, "r²SCAN": 14.4}, "dipole_to_add_per_unit_charge_for_the_conduction_band_in_HSE06_eV": [-4.3, -4.3, 21.1, 0.0, 0.0, 0.0]}, "states": [{"charge": 3, "net_spin_μB": 0, "structure_in_HSE06": {"point_group_within_0.1_Å": "m", "in_words": "One C has 3 N at 1.37 to 1.39 Å, and lies 0.68 Å from a site of Si, which in the perfect crystal has 4 neighbours at a mean 1.73 Å. A site of N, which in the perfect crystal has 3 neighbours at a mean 1.73 Å, is empty, with 1 C at 2.40 Å and 2 Si at 2.42 Å from its middle. The host's other largest moves are Si by 0.70 Å, Si by 0.69 Å, N by 0.33 Å and N by 0.33 Å.", "nearest_atoms_Å": ["C -0.09 -1.20 0.00", "N 1.28 -1.26 0.00", "N -0.77 -1.17 -1.21", "N -0.77 -1.17 1.21", "Si 2.30 2.17 -0.01", "Si -1.86 2.64 0.00"]}, "Bader_charges_and_volumes_in_HSE06": "C +1.44 e and 5.7 Å³; the perfect host's N -2.39 e and 15.7 Å³; the perfect host's Si +3.19 e and 3.2 Å³", "elastic_dipole_eV": {"HSE06": [-0.4, 10.9, -20.9, 0.0, 0.0, 0.3], "DD-r²SCAN": [-0.7, 11.3, -22.1, 0.0, 0.0, 0.2], "r²SCAN": [-0.6, 10.9, -20.6, 0.0, 0.0, 0.2]}, "relaxation_volume_Å3": {"HSE06": -1.8, "DD-r²SCAN": -1.9, "r²SCAN": -1.8}, "relaxation_volume_with_the_Fermi_level_at_the_conduction_band_Å3": {"HSE06": 4.9, "DD-r²SCAN": 4.9, "r²SCAN": 5.2}, "slopes_of_the_formation_energy": {"meV_per_%_of_biaxial_strain": {"(0 0 1)": {"HSE06": -190, "DD-r²SCAN": -196, "r²SCAN": -185}}, "meV_per_%_of_strain_under_uniaxial_stress": {"[1 0 0]": {"HSE06": 26, "DD-r²SCAN": 29, "r²SCAN": 28}, "[1 1 0]": {"HSE06": -99, "DD-r²SCAN": -102, "r²SCAN": -97}, "[0 1 0]": {"HSE06": -91, "DD-r²SCAN": -97, "r²SCAN": -92}}}}, {"charge": 1, "net_spin_μB": 0, "structure_in_HSE06": {"point_group_within_0.1_Å": "m", "in_words": "One C has 3 N at 1.37 to 1.39 Å, and lies 0.69 Å from a site of Si, which in the perfect crystal has 4 neighbours at a mean 1.73 Å. A site of N, which in the perfect crystal has 3 neighbours at a mean 1.73 Å, is empty, with 2 Si at 1.55 to 1.57 Å and 1 C at 2.41 Å from its middle. The host's other largest moves are N by 0.33 Å and N by 0.33 Å.", "nearest_atoms_Å": ["C -0.09 -1.20 0.00", "N 1.28 -1.28 0.00", "N -0.77 -1.18 -1.22", "N -0.77 -1.18 1.22", "Si -1.08 2.22 0.00", "Si 1.50 1.90 0.00"]}, "Bader_charges_and_volumes_in_HSE06": "C +1.43 e and 5.2 Å³", "elastic_dipole_eV": {"HSE06": [-22.6, -2.7, -25.2, 0.0, 0.0, 1.4], "DD-r²SCAN": [-23.4, -2.8, -25.8, 0.0, 0.0, 1.6], "r²SCAN": [-22.0, -2.4, -24.3, 0.0, 0.0, 1.6]}, "relaxation_volume_Å3": {"HSE06": -10.3, "DD-r²SCAN": -10.1, "r²SCAN": -10.1}, "relaxation_volume_with_the_Fermi_level_at_the_conduction_band_Å3": {"HSE06": -8.1, "DD-r²SCAN": -7.9, "r²SCAN": -7.7}, "slopes_of_the_formation_energy": {"meV_per_%_of_biaxial_strain": {"(0 0 1)": {"HSE06": 150, "DD-r²SCAN": 158, "r²SCAN": 147}}, "meV_per_%_of_strain_under_uniaxial_stress": {"[1 0 0]": {"HSE06": 185, "DD-r²SCAN": 192, "r²SCAN": 181}, "[1 1 0]": {"HSE06": -45, "DD-r²SCAN": -48, "r²SCAN": -46}, "[0 1 0]": {"HSE06": -10, "DD-r²SCAN": -8, "r²SCAN": -7}}}}, {"charge": 0, "net_spin_μB": 1, "structure_in_HSE06": {"point_group_within_0.04_Å": "m", "in_words": "One C has 3 N at 1.45 to 1.46 Å, and lies 0.46 Å from a site of Si, which in the perfect crystal has 4 neighbours at a mean 1.73 Å. A site of N, which in the perfect crystal has 3 neighbours at a mean 1.73 Å, is empty, with 2 Si at 1.54 to 1.56 Å and 1 C at 2.19 Å from its middle. The largest moments, in μB, are 0.50 on C and 0.10 on N.", "nearest_atoms_Å": ["C -0.09 -1.09 0.00", "N 1.32 -1.40 0.00", "N -0.79 -1.26 -1.27", "N -0.79 -1.26 1.27", "Si -1.06 2.10 0.00", "Si 1.49 1.78 0.00"]}, "Bader_charges_and_volumes_in_HSE06": "C +1.01 e and 6.8 Å³", "elastic_dipole_eV": {"HSE06": [-24.7, -1.8, -22.9, 0.0, 0.0, 1.7], "DD-r²SCAN": [-25.3, -1.8, -23.2, 0.0, 0.0, 1.9], "r²SCAN": [-23.9, -1.4, -22.1, 0.0, 0.0, 1.9]}, "relaxation_volume_Å3": {"HSE06": -10.1, "DD-r²SCAN": -9.9, "r²SCAN": -9.8}, "slopes_of_the_formation_energy": {"meV_per_%_of_biaxial_strain": {"(0 0 1)": {"HSE06": 172, "DD-r²SCAN": 178, "r²SCAN": 166}}, "meV_per_%_of_strain_under_uniaxial_stress": {"[1 0 0]": {"HSE06": 212, "DD-r²SCAN": 219, "r²SCAN": 208}, "[1 1 0]": {"HSE06": -53, "DD-r²SCAN": -56, "r²SCAN": -56}, "[0 1 0]": {"HSE06": -11, "DD-r²SCAN": -9, "r²SCAN": -9}}}}], "levels": [{"transition": "(+3/+1)", "above_the_valence_band_eV": {"HSE06": 0.78, "DD-r²SCAN": 1.28, "r²SCAN": 0.15}, "growth_of_its_distance_from_the_valence_band_meV_per_GPa": {"HSE06": -27, "DD-r²SCAN": -26, "r²SCAN": -26}, "growth_of_its_distance_from_the_conduction_band_meV_per_GPa": {"HSE06": 40, "DD-r²SCAN": 40, "r²SCAN": 40}}, {"transition": "(+1/0)", "above_the_valence_band_eV": {"HSE06": 3.1, "DD-r²SCAN": 3.55, "r²SCAN": 2.45}, "growth_of_its_distance_from_the_valence_band_meV_per_GPa": {"HSE06": 1, "DD-r²SCAN": 2, "r²SCAN": 1}, "growth_of_its_distance_from_the_conduction_band_meV_per_GPa": {"HSE06": 13, "DD-r²SCAN": 12, "r²SCAN": 13}}], "agreement_of_the_methods": "Each of the defect's volumes and slopes has 3 methods. Of the 20 that aren't close to zero, they agree on every sign, and their range is a median 5% of the largest size. They agree on the order of the charges' volumes. With r²SCAN in a supercell of 336 sites with its own shape and k-point, the relaxation volume of the charge +3 is -1.6 Å³ against -1.8, which differs by 1% of the host's volume per atom. Its dipole's components change by up to 0.3 eV and its principal values by 0.3, of at most 20.6. With r²SCAN in a supercell of 336 sites with its own shape and k-point, the relaxation volume of the charge +1 is -9.9 Å³ against -10.1, which differs by 1% of the host's volume per atom. Its dipole's components change by up to 0.3 eV and its principal values by 0.3, of at most 24.3. With r²SCAN in a supercell of 336 sites with its own shape and k-point, the relaxation volume of the charge 0 is -9.8 Å³ against -9.8, which differs by 0% of the host's volume per atom. Its dipole's components change by up to 0.2 eV and its principal values by 0.2, of at most 24.1.", "series_in_HSE06": {"hydrostatic_pressure": {"volume_change_%": [-1.5, 0.0, 1.5], "pressure_GPa": [3.96, 0.0, -3.74], "band_gap_eV": [5.837, 5.784, 5.731], "charge_+3": {"change_in_formation_energy_meV": [-50, 0, 30], "the_same_at_the_conduction_band_meV": [109, 0, -128], "mean_distance_from_C_to_its_3_nearest_N_Å": [1.38, 1.385, 1.389], "mean_distance_from_an_empty_site_of_N_to_its_neighbours_Å": [2.393, 2.413, 2.433]}, "charge_+1": {"change_in_formation_energy_meV": [-258, 0, 234], "the_same_at_the_conduction_band_meV": [-205, 0, 182], "mean_distance_from_C_to_its_3_nearest_N_Å": [1.38, 1.385, 1.39], "mean_distance_from_an_empty_site_of_N_to_its_neighbours_Å": [1.821, 1.843, 1.865]}, "charge_0": {"change_in_formation_energy_meV": [-255, 0, 232], "mean_distance_from_C_to_its_3_nearest_N_Å": [1.449, 1.455, 1.461], "mean_distance_from_an_empty_site_of_N_to_its_neighbours_Å": [1.736, 1.759, 1.782]}, "(+3/+1)_above_the_valence_band_eV": [0.676, 0.78, 0.882], "(+1/0)_above_the_valence_band_eV": [3.108, 3.105, 3.102]}, "biaxial_strain_on_(0 0 1)": {"strain_%": [-2.0, -1.0, 0.0, 1.0, 2.0], "stress_GPa": [-12.24, -6.02, 0.0, 5.8, 11.34], "volume_change_per_unit_strain": 1.59, "band_gap_eV": [5.433, 5.61, 5.784, 5.918, 5.763], "rise_of_the_valence_top_beyond_its_mean_slope_meV": [2, 1, 0, 1, 4], "charge_+3": {"change_in_formation_energy_meV": [240, 156, 0, -219, -488], "the_same_at_the_conduction_band_meV": [-812, -365, 0, 184, -550], "mean_distance_from_C_to_its_3_nearest_N_Å": [1.377, 1.381, 1.385, 1.388, 1.391], "mean_distance_from_an_empty_site_of_N_to_its_neighbours_Å": [2.359, 2.381, 2.413, 2.45, 2.488]}, "charge_+1": {"change_in_formation_energy_meV": [-395, -173, 0, 124, 201], "the_same_at_the_conduction_band_meV": [-746, -347, 0, 258, 180], "mean_distance_from_C_to_its_3_nearest_N_Å": [1.378, 1.382, 1.385, 1.388, 1.392], "mean_distance_from_an_empty_site_of_N_to_its_neighbours_Å": [1.773, 1.808, 1.843, 1.879, 1.917]}, "charge_0": {"change_in_formation_energy_meV": [-444, -197, 0, 146, 241], "mean_distance_from_C_to_its_3_nearest_N_Å": [1.446, 1.451, 1.455, 1.459, 1.463], "mean_distance_from_an_empty_site_of_N_to_its_neighbours_Å": [1.686, 1.722, 1.759, 1.797, 1.837]}, "(+3/+1)_above_the_valence_band_eV": [0.463, 0.615, 0.78, 0.952, 1.125], "(+1/0)_above_the_valence_band_eV": [3.056, 3.081, 3.105, 3.127, 3.145]}, "uniaxial_stress_along_[1 0 0]_unless_another_is_named": {"strain_%": [-1.0, 0.0, 1.0], "stress_GPa": [-3.38, 0.0, 3.43], "volume_change_per_unit_strain": 0.46, "band_gap_eV": [5.732, 5.784, 5.831], "charge_+3": {"direction": ["[1 0 0]", null, "[1 1 0]"], "change_in_formation_energy_meV": [-29, 0, -106], "the_same_at_the_conduction_band_meV": [-185, 0, 35], "mean_distance_from_C_to_its_3_nearest_N_Å": [1.382, 1.385, 1.385], "mean_distance_from_an_empty_site_of_N_to_its_neighbours_Å": [2.403, 2.413, 2.429]}, "charge_+1": {"direction": ["[1 0 0]", null, "[1 1 0]"], "change_in_formation_energy_meV": [-184, 0, -51], "the_same_at_the_conduction_band_meV": [-236, 0, -4], "mean_distance_from_C_to_its_3_nearest_N_Å": [1.382, 1.385, 1.385], "mean_distance_from_an_empty_site_of_N_to_its_neighbours_Å": [1.837, 1.843, 1.856]}, "charge_0": {"direction": ["[1 0 0]", null, "[1 1 0]"], "change_in_formation_energy_meV": [-214, 0, -60], "mean_distance_from_C_to_its_3_nearest_N_Å": [1.451, 1.455, 1.455], "mean_distance_from_an_empty_site_of_N_to_its_neighbours_Å": [1.752, 1.759, 1.773]}, "(+3/+1)_above_the_valence_band_eV": [0.703, 0.78, 0.808], "(+1/0)_above_the_valence_band_eV": [3.075, 3.105, 3.095]}}, "run_times": ["HSE06 relaxation and search for lower states of the perfect supercell, in the DFT code (168 atoms): 25 s on one H200.", "HSE06 relaxation and search for lower states, in the DFT code, 3 runs (167 atoms): 1,369 to 2,120 s each on 8 vCPUs (AMD EPYC 9755).", "HSE06 relaxations and searches for lower states under strain of the perfect supercell, in the DFT code, 3 runs (168 atoms): 36 to 72 s each on one H200.", "HSE06 relaxations and searches for lower states under strain of the perfect supercell, in the DFT code (168 atoms): 38 s on one H100.", "HSE06 relaxations and searches for lower states under strain, in the DFT code, 3 runs (167 atoms): 9,398 to 17,341 s each on 8 vCPUs (Intel Xeon).", "DD-r²SCAN relaxation and search for lower states of the perfect supercell, in the DFT code (168 atoms): 33 s on one H100.", "DD-r²SCAN relaxation and search for lower states, in the DFT code, 3 runs (167 atoms): 30 to 43 s each on one H100.", "r²SCAN relaxation and search for lower states of the perfect supercell, in the DFT code (168 atoms): 95 s on 8 vCPUs (AMD EPYC).", "r²SCAN relaxation and search for lower states, in the DFT code, 3 runs (167 atoms): 171 to 321 s each on 8 vCPUs (Intel Xeon).", "r²SCAN relaxation and search for lower states of the perfect supercell, in the DFT code (336 atoms): 179 s on 16 vCPUs (AMD EPYC).", "r²SCAN relaxation and search for lower states, in the DFT code, 3 runs (335 atoms): 342 to 1,542 s each on 16 vCPUs (AMD EPYC, Intel Xeon)."]}